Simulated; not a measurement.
{"series": "Selective deposition: HfI₄ [hafnium tetraiodide] on a layer of Hacac [acetylacetone (enol)] on each surface", "what_changes": "the surface", "about": "These values are gathered from the members' own records, and the series may have further members that aren't given here. A pair of members is compared in the methods that have both. The methods disagree on it if two put it in opposite orders, each by more than any stated margin, and it's otherwise too close to tell if one is within that margin. Signs are counted likewise. A percentage is null where the mean size is within the margin. Agreement between methods doesn't show that they're right.", "quantities": [{"quantity": "the whole precursor's adsorption energy on the full layer, in eV", "methods_and_checks": ["Plane-wave PAW DFT on slabs in the DFT code. Learned potentials proposed the structures, r²SCAN+rVV10 converged them, and any other method is a single point on those. Energies have no zero-point terms. Each member has the fastest of its searched reactions, by transition-state theory at 250 °C and 10 Pa, so the sort can change along the series. A product can fall back until its by-product leaves, or until a further step uses it up, which is assumed to take a second. An H atom that splits off an arriving molecule on a metal is assumed not to return. The layer is one packing in a small periodic cell, on an ideal slab, and a missing molecule repeats in every cell. A real layer has a range of gaps, and boundaries and dirt, and can spread aside to make room. A co-reactant can also change it, as by hydrolysing a silane's remaining ligands. So these numbers don't say whether a real film grows. No barrier in a layer has been checked against a measurement. Forty cases on layers were searched again, from another seed and with twice the effort. In r²SCAN+rVV10, 76 bound states moved by 0.06 eV on average (5% of the binding), and three were lower by 0.2 to 0.9 eV. 126 reactions' tops moved by 0.15 eV (13% of their mean distance from the gas's level): 12 were lower by 0.2 to 1.3 eV, and 14 higher by 0.2 to 1.0. So the fastest rate at 250 °C moved over a hundredfold on 17 of 75 faces. Both searches share their potentials and their rules for sites, and can miss the same path. These are calculated steps on ideal slabs, and no forecast of whether or where a film grows, even where the methods agree. A rule that we built on such steps called 22 of 50 published cases of selective deposition rightly (44%), where always saying “no selectivity” gets 25."], "members": [{"member": "amorphous HfO₂ with 6.7 OH per nm²", "r²SCAN+rVV10": -0.56, "rev-vdW-DF2": -0.49, "optB88-vdW": -0.74, "HSE06-D3(BJ)": -0.82, "ωB97M-V": -0.67}, {"member": "amorphous Si₃N₄ with 4.3 NH₂ and 4.3 NH per nm²", "r²SCAN+rVV10": -1.54, "rev-vdW-DF2": -1.36, "optB88-vdW": -1.57, "HSE06-D3(BJ)": -1.71}, {"member": "bare Cu(111)", "note": "It binds more strongly beyond a barrier to its entry.", "r²SCAN+rVV10": -0.51, "rev-vdW-DF2": -0.43, "optB88-vdW": -0.64}, {"member": "bare Ru(0001)", "r²SCAN+rVV10": -0.76, "rev-vdW-DF2": -0.66, "optB88-vdW": -0.88}, {"member": "bare W(110)", "r²SCAN+rVV10": -0.57, "rev-vdW-DF2": -0.48, "optB88-vdW": -0.68}], "agreement": {"margin": 0.1, "all methods": {"on_each_member's_sign": {"agree": 5, "disagree": 0}, "on_each_pair's_order": {"agree": 7, "disagree": 0, "too_close_to_tell": 3}}, "rev-vdW-DF2 against r²SCAN+rVV10": {"on_each_member's_sign": {"agree": 5, "disagree": 0}, "on_each_pair's_order": {"agree": 7, "disagree": 0, "too_close_to_tell": 3}, "mean_difference": 0.104, "mean_absolute_difference_as_percent_of_the_mean_size": 13.2, "mean_absolute_difference_in_changes_between_members_as_percent_of_their_mean_size": 10.6}, "optB88-vdW against r²SCAN+rVV10": {"on_each_member's_sign": {"agree": 5, "disagree": 0}, "on_each_pair's_order": {"agree": 7, "disagree": 0, "too_close_to_tell": 3}, "mean_difference": -0.114, "mean_absolute_difference_as_percent_of_the_mean_size": 14.5, "mean_absolute_difference_in_changes_between_members_as_percent_of_their_mean_size": 14.2}, "HSE06-D3(BJ) against r²SCAN+rVV10": {"on_each_member's_sign": {"agree": 2, "disagree": 0}, "on_each_pair's_order": {"agree": 1, "disagree": 0}, "mean_difference": -0.215, "mean_absolute_difference_as_percent_of_the_mean_size": 20.5, "mean_absolute_difference_in_changes_between_members_as_percent_of_their_mean_size": 9.2}}}, {"quantity": "the energy of the fastest reaction's top on the full layer, from the reactants, in eV", "methods_and_checks": ["Plane-wave PAW DFT on slabs in the DFT code. Learned potentials proposed the structures, r²SCAN+rVV10 converged them, and any other method is a single point on those. Energies have no zero-point terms. Each member has the fastest of its searched reactions, by transition-state theory at 250 °C and 10 Pa, so the sort can change along the series. A product can fall back until its by-product leaves, or until a further step uses it up, which is assumed to take a second. An H atom that splits off an arriving molecule on a metal is assumed not to return. The layer is one packing in a small periodic cell, on an ideal slab, and a missing molecule repeats in every cell. A real layer has a range of gaps, and boundaries and dirt, and can spread aside to make room. A co-reactant can also change it, as by hydrolysing a silane's remaining ligands. So these numbers don't say whether a real film grows. No barrier in a layer has been checked against a measurement. Forty cases on layers were searched again, from another seed and with twice the effort. In r²SCAN+rVV10, 76 bound states moved by 0.06 eV on average (5% of the binding), and three were lower by 0.2 to 0.9 eV. 126 reactions' tops moved by 0.15 eV (13% of their mean distance from the gas's level): 12 were lower by 0.2 to 1.3 eV, and 14 higher by 0.2 to 1.0. So the fastest rate at 250 °C moved over a hundredfold on 17 of 75 faces. Both searches share their potentials and their rules for sites, and can miss the same path. These are calculated steps on ideal slabs, and no forecast of whether or where a film grows, even where the methods agree. A rule that we built on such steps called 22 of 50 published cases of selective deposition rightly (44%), where always saying “no selectivity” gets 25."], "members": [{"member": "amorphous HfO₂ with 6.7 OH per nm²", "note": "O–H* + HfI₄ → O–HfI₃* + HI. Somewhere on its path inhibitors have moved across the face, with no barrier calculated for that. Somewhere on its path other bonds changed too, or an inhibitor was pushed up.", "r²SCAN+rVV10": 0.69, "rev-vdW-DF2": 0.72, "optB88-vdW": 0.45, "HSE06-D3(BJ)": 0.31, "ωB97M-V": 0.62}, {"member": "amorphous Si₃N₄ with 4.3 NH₂ and 4.3 NH per nm²", "note": "[C₅H₇O₂]* + HfI₄ → I* + [C₅H₇O₂]HfI₃, where the inhibitor's group is in square brackets.", "r²SCAN+rVV10": 2.34, "rev-vdW-DF2": 2.47, "optB88-vdW": 2.22, "HSE06-D3(BJ)": 2.24}, {"member": "bare Cu(111)", "note": "[C₅H₇O₂]* + HfI₄ → I* + [C₅H₇O₂]HfI₃*, where the inhibitor's group is in square brackets. Its top is a constrained structure, and no saddle. Its product has no bond to the surface, and may desorb.", "r²SCAN+rVV10": -0.38, "rev-vdW-DF2": -0.18, "optB88-vdW": -0.35}, {"member": "bare Ru(0001)", "note": "HfI₄ → HfI₃* + I*. No top was located. Somewhere on its path inhibitors have moved across the face, with no barrier calculated for that. Somewhere on its path other bonds changed too, or an inhibitor was pushed up."}, {"member": "bare W(110)", "note": "[C₅H₇O₂]* + HfI₄ → I* + [C₅H₇O₂]HfI₃*, where the inhibitor's group is in square brackets.", "r²SCAN+rVV10": 0.91, "rev-vdW-DF2": 1.08, "optB88-vdW": 0.87}], "agreement": {"margin": 0.1, "all methods": {"on_each_member's_sign": {"agree": 4, "disagree": 0}, "on_each_pair's_order": {"agree": 6, "disagree": 0}}, "rev-vdW-DF2 against r²SCAN+rVV10": {"on_each_member's_sign": {"agree": 4, "disagree": 0}, "on_each_pair's_order": {"agree": 6, "disagree": 0}, "mean_difference": 0.133, "mean_absolute_difference_as_percent_of_the_mean_size": 12.3, "mean_absolute_difference_in_changes_between_members_as_percent_of_their_mean_size": 6.6}, "optB88-vdW against r²SCAN+rVV10": {"on_each_member's_sign": {"agree": 4, "disagree": 0}, "on_each_pair's_order": {"agree": 6, "disagree": 0}, "mean_difference": -0.0925, "mean_absolute_difference_as_percent_of_the_mean_size": 10.0, "mean_absolute_difference_in_changes_between_members_as_percent_of_their_mean_size": 10.6}, "HSE06-D3(BJ) against r²SCAN+rVV10": {"on_each_member's_sign": {"agree": 2, "disagree": 0}, "on_each_pair's_order": {"agree": 1, "disagree": 0}, "mean_difference": -0.24, "mean_absolute_difference_as_percent_of_the_mean_size": 15.8, "mean_absolute_difference_in_changes_between_members_as_percent_of_their_mean_size": 17.0}}}, {"quantity": "the whole precursor's adsorption energy on the layer with one molecule missing, in eV", "methods_and_checks": ["Plane-wave PAW DFT on slabs in the DFT code. Learned potentials proposed the structures, r²SCAN+rVV10 converged them, and any other method is a single point on those. Energies have no zero-point terms. Each member has the fastest of its searched reactions, by transition-state theory at 250 °C and 10 Pa, so the sort can change along the series. A product can fall back until its by-product leaves, or until a further step uses it up, which is assumed to take a second. An H atom that splits off an arriving molecule on a metal is assumed not to return. The layer is one packing in a small periodic cell, on an ideal slab, and a missing molecule repeats in every cell. A real layer has a range of gaps, and boundaries and dirt, and can spread aside to make room. A co-reactant can also change it, as by hydrolysing a silane's remaining ligands. So these numbers don't say whether a real film grows. No barrier in a layer has been checked against a measurement. Forty cases on layers were searched again, from another seed and with twice the effort. In r²SCAN+rVV10, 76 bound states moved by 0.06 eV on average (5% of the binding), and three were lower by 0.2 to 0.9 eV. 126 reactions' tops moved by 0.15 eV (13% of their mean distance from the gas's level): 12 were lower by 0.2 to 1.3 eV, and 14 higher by 0.2 to 1.0. So the fastest rate at 250 °C moved over a hundredfold on 17 of 75 faces. Both searches share their potentials and their rules for sites, and can miss the same path. These are calculated steps on ideal slabs, and no forecast of whether or where a film grows, even where the methods agree. A rule that we built on such steps called 22 of 50 published cases of selective deposition rightly (44%), where always saying “no selectivity” gets 25."], "members": [{"member": "amorphous HfO₂ with 6.7 OH per nm²", "r²SCAN+rVV10": -1.38, "rev-vdW-DF2": -0.95, "optB88-vdW": -1.31, "HSE06-D3(BJ)": -2.11, "ωB97M-V": -1.88}, {"member": "amorphous Si₃N₄ with 4.3 NH₂ and 4.3 NH per nm²", "r²SCAN+rVV10": -1.66, "rev-vdW-DF2": -1.44, "optB88-vdW": -1.67, "HSE06-D3(BJ)": -1.79, "ωB97M-V": -1.74}, {"member": "bare Cu(111)", "r²SCAN+rVV10": -3.62, "rev-vdW-DF2": -3.08, "optB88-vdW": -3.15}, {"member": "bare Ru(0001)", "r²SCAN+rVV10": -2.04, "rev-vdW-DF2": -1.71, "optB88-vdW": -1.89}, {"member": "bare W(110)", "r²SCAN+rVV10": -3.72, "rev-vdW-DF2": -3.22, "optB88-vdW": -3.03}], "agreement": {"margin": 0.1, "all methods": {"on_each_member's_sign": {"agree": 5, "disagree": 0}, "on_each_pair's_order": {"agree": 8, "disagree": 2}}, "rev-vdW-DF2 against r²SCAN+rVV10": {"on_each_member's_sign": {"agree": 5, "disagree": 0}, "on_each_pair's_order": {"agree": 9, "disagree": 0, "too_close_to_tell": 1}, "mean_difference": 0.404, "mean_absolute_difference_as_percent_of_the_mean_size": 16.3, "mean_absolute_difference_in_changes_between_members_as_percent_of_their_mean_size": 12.2}, "optB88-vdW against r²SCAN+rVV10": {"on_each_member's_sign": {"agree": 5, "disagree": 0}, "on_each_pair's_order": {"agree": 9, "disagree": 0, "too_close_to_tell": 1}, "mean_difference": 0.274, "mean_absolute_difference_as_percent_of_the_mean_size": 11.2, "mean_absolute_difference_in_changes_between_members_as_percent_of_their_mean_size": 27.1}, "HSE06-D3(BJ) against r²SCAN+rVV10": {"on_each_member's_sign": {"agree": 2, "disagree": 0}, "on_each_pair's_order": {"agree": 0, "disagree": 1}, "mean_difference": -0.43, "mean_absolute_difference_as_percent_of_the_mean_size": 28.3, "mean_absolute_difference_in_changes_between_members_as_percent_of_their_mean_size": 214.3}, "ωB97M-V against r²SCAN+rVV10": {"on_each_member's_sign": {"agree": 2, "disagree": 0}, "on_each_pair's_order": {"agree": 0, "disagree": 1}, "mean_difference": -0.29, "mean_absolute_difference_as_percent_of_the_mean_size": 19.1, "mean_absolute_difference_in_changes_between_members_as_percent_of_their_mean_size": 150.0}}}, {"quantity": "the energy of the fastest reaction's top on the layer with one molecule missing, from the reactants, in eV", "methods_and_checks": ["Plane-wave PAW DFT on slabs in the DFT code. Learned potentials proposed the structures, r²SCAN+rVV10 converged them, and any other method is a single point on those. Energies have no zero-point terms. Each member has the fastest of its searched reactions, by transition-state theory at 250 °C and 10 Pa, so the sort can change along the series. A product can fall back until its by-product leaves, or until a further step uses it up, which is assumed to take a second. An H atom that splits off an arriving molecule on a metal is assumed not to return. The layer is one packing in a small periodic cell, on an ideal slab, and a missing molecule repeats in every cell. A real layer has a range of gaps, and boundaries and dirt, and can spread aside to make room. A co-reactant can also change it, as by hydrolysing a silane's remaining ligands. So these numbers don't say whether a real film grows. No barrier in a layer has been checked against a measurement. Forty cases on layers were searched again, from another seed and with twice the effort. In r²SCAN+rVV10, 76 bound states moved by 0.06 eV on average (5% of the binding), and three were lower by 0.2 to 0.9 eV. 126 reactions' tops moved by 0.15 eV (13% of their mean distance from the gas's level): 12 were lower by 0.2 to 1.3 eV, and 14 higher by 0.2 to 1.0. So the fastest rate at 250 °C moved over a hundredfold on 17 of 75 faces. Both searches share their potentials and their rules for sites, and can miss the same path. These are calculated steps on ideal slabs, and no forecast of whether or where a film grows, even where the methods agree. A rule that we built on such steps called 22 of 50 published cases of selective deposition rightly (44%), where always saying “no selectivity” gets 25."], "members": [{"member": "amorphous HfO₂ with 6.7 OH per nm²", "note": "O–H* + HfI₄ → O–HfI₃* + HI. Somewhere on its path other bonds changed too, or an inhibitor was pushed up.", "r²SCAN+rVV10": -0.14, "rev-vdW-DF2": 0.18, "optB88-vdW": -0.17, "HSE06-D3(BJ)": -0.76, "ωB97M-V": -0.52}, {"member": "amorphous Si₃N₄ with 4.3 NH₂ and 4.3 NH per nm²", "note": "[C₅H₇O₂]* + HfI₄ → I* + [C₅H₇O₂]HfI₃, where the inhibitor's group is in square brackets.", "r²SCAN+rVV10": 0.46, "rev-vdW-DF2": 0.63, "optB88-vdW": 0.32, "HSE06-D3(BJ)": 0.28, "ωB97M-V": 0.18}, {"member": "bare Cu(111)", "note": "No further reaction was searched, since in the learned potential the precursor reacts freely with the face itself. The products of scission of its Hf–I bond didn't keep their bonds as DFT relaxed them."}, {"member": "bare Ru(0001)", "note": "HfI₄ → its products* (Hf–I parted). It's taken to have no barrier, which DFT didn't test. Somewhere on its path inhibitors have moved across the face, with no barrier calculated for that. Somewhere on its path other bonds changed too, or an inhibitor was pushed up."}, {"member": "bare W(110)", "note": "HfI₄ → HfI₃* + I*.", "r²SCAN+rVV10": -3.01, "rev-vdW-DF2": -2.53, "optB88-vdW": -2.49}], "agreement": {"margin": 0.1, "all methods": {"on_each_member's_sign": {"agree": 2, "disagree": 1}, "on_each_pair's_order": {"agree": 3, "disagree": 0}}, "rev-vdW-DF2 against r²SCAN+rVV10": {"on_each_member's_sign": {"agree": 2, "disagree": 1}, "on_each_pair's_order": {"agree": 3, "disagree": 0}, "mean_difference": 0.323, "mean_absolute_difference_as_percent_of_the_mean_size": 26.9, "mean_absolute_difference_in_changes_between_members_as_percent_of_their_mean_size": 8.9}, "optB88-vdW against r²SCAN+rVV10": {"on_each_member's_sign": {"agree": 3, "disagree": 0}, "on_each_pair's_order": {"agree": 3, "disagree": 0}, "mean_difference": 0.117, "mean_absolute_difference_as_percent_of_the_mean_size": 19.1, "mean_absolute_difference_in_changes_between_members_as_percent_of_their_mean_size": 19.0}, "HSE06-D3(BJ) against r²SCAN+rVV10": {"on_each_member's_sign": {"agree": 2, "disagree": 0}, "on_each_pair's_order": {"agree": 1, "disagree": 0}, "mean_difference": -0.4, "mean_absolute_difference_as_percent_of_the_mean_size": 133.3, "mean_absolute_difference_in_changes_between_members_as_percent_of_their_mean_size": 73.3}, "ωB97M-V against r²SCAN+rVV10": {"on_each_member's_sign": {"agree": 2, "disagree": 0}, "on_each_pair's_order": {"agree": 1, "disagree": 0}, "mean_difference": -0.33, "mean_absolute_difference_as_percent_of_the_mean_size": 110.0, "mean_absolute_difference_in_changes_between_members_as_percent_of_their_mean_size": 16.7}}}]}